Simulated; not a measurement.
{"property": "nucleation of a metal on a surface: a small cluster", "metal": "Fe", "atoms": 2, "substrate": "bare Ge(100), with buckled dimers (p(2×2))", "series": ["Fe clusters on bare Ge(100), with buckled dimers (p(2×2)), by the number of atoms", "Clusters of 2 atoms on bare Ge(100), with buckled dimers (p(2×2)), by the metal", "Clusters of 2 Fe atoms, by the substrate"], "slab": "The slab was cut from the bulk crystal, with 7 atomic layers and an H-capped back. The lowest 2 layers and their H are held. Its cell has 72 atoms. The p(2×2) buckling stands in for the real face's closely related c(4×2).", "method": "Plane-wave PAW DFT, with a dipole correction, a 2×2 k-mesh shifted off Γ and 0.03 eV of Gaussian smearing, from which the energies are extrapolated to none. r²SCAN+rVV10 (cutoff 510 eV) chose the structures. PBEsol (510 eV) and rev-vdW-DF2 (510 eV) relaxed those again wherever they give a value, with no wider search. All are on r²SCAN+rVV10's lattice. HSE06+D3(BJ) (510 eV) gives single points on r²SCAN+rVV10's structures. In the DFT code each final energy had a search for lower electronic states with collinear spins, which doesn't try every magnetic order. There is no spin–orbit, zero-point or thermal term, and no vibrations were calculated. The free atom is in each method's lowest state, which needn't be the real atom's.", "search": "The learned potentials PET-MAD-S v1.6.0 and PET-OMat-S v1.0.0 (with D3) and a third one relaxed 486 random, grown and altered starts, some of them as deep as the lone adatom, and any that split or came within 4.3 Å of its periodic image was dropped. r²SCAN+rVV10 at 450 eV on a 1×1 k-mesh shifted off Γ began to relax 16 of their low structures, and went on with 7, of which 1 had the full settings. A potential also chose some of the relaxations' steps, but every structure here ends on DFT's own forces (at most 0.06 eV/Å, or 0.08 in the other relaxed methods). The lone adatom was relaxed from a structure that another search had found.", "definitions": "On the learned potentials most of this metal's clusters break bonds of this surface, so flat and heaped ones aren't compared. The energies are of the lowest structure that was met by relaxing clusters onto the surface, and include any reaction, so the binding against free atoms is only a lower bound. A positive binding is a gain.", "known_errors": "This method missed our own marks against measurements. In r²SCAN+rVV10, dimers' binding on metals had a median error of 47% (0.09 eV; always guessing the measured median gives 34%), too strong in 6 of 14, with the right sign in 10 of 11 changes over 0.1 eV. Lone atoms' binding, nearly all on metals, had a median error of 26% (0.53 eV; always guessing the measured median gives 15%), too strong in 21 of 26, with the right sign in 48 of 62 changes over 0.1 eV. Whether the flat cluster of six is the lower gave the observed wetting in 50 of 59 pairs, and wrongly said 'wets' in 9 and 'does not wet' in 0, while guessing that metals alone are wetted gets 50. No nitride, silica or passivated face was among these. A search of twice the effort from another seed, on 5 random pairs of this sort, ended over 0.1 eV lower for 3 of 10 structures and as much higher for 1 (by at most 0.6 eV, or 4% of that one's binding against free atoms).", "doubts": ["Some of these results are doubtful; see the notes after them."], "energies_eV": {"binding per atom, against lone adatoms": {"r²SCAN+rVV10": -0.34, "PBEsol": -0.6, "rev-vdW-DF2": -0.35, "HSE06+D3(BJ)": -0.45}, "energy per atom over the bulk metal": {"r²SCAN+rVV10": 1.07, "PBEsol": 1.0, "rev-vdW-DF2": 1.07}, "binding per atom, against free atoms": {"r²SCAN+rVV10": 3.82, "PBEsol": 4.66, "rev-vdW-DF2": 3.97, "HSE06+D3(BJ)": 2.71}}, "agreement_on_the_sign": {"binding per atom, against lone adatoms": "all 4 methods agree"}, "structures_in_r²SCAN+rVV10": {"surface_cell_ang": [[11.31, 0.0], [0.0, 11.31]], "lowest": {"shape": "a line", "distances_between_neighbours_ang": [2.43], "each_atom's_nearest_in_the_slab_ang": ["Ge 2.51, Ge 2.52, Ge 2.53, Ge 2.55, Ge 2.57, Ge 2.64", "Ge 2.52, Ge 2.52, Ge 2.54, Ge 2.54, Ge 2.73, Ge 2.75"], "heights_over_the_clean_slab's_highest_atom_but_H_ang": [-0.03, -1.74], "slab_bonds_parted": {"Ge–Ge": 1}, "largest_move_of_a_slab_atom_but_H_ang": 1.13, "bader_charge_e": 0.88, "atoms'_Hirshfeld_moments_muB": [3.2, 2.9], "moment_of_the_cell_muB": 8.0, "highest_filled_and_lowest_empty_level_on_the_mesh_from_the_vacuum_eV": [-5.02, -4.75], "binding_within_the_cluster_lifted_off_and_frozen_eV": 1.72, "binding_of_that_frozen_cluster_to_the_slab_eV": 5.91, "distance_to_its_periodic_image_ang": 10.3, "atoms_from_its_middle_ang": ["Fe 0.63 0.58 0.86", "Fe -0.63 -0.58 -0.86"], "nearest_slab_atoms_ang": ["Ge 0.65 -1.93 0.84", "Ge 0.78 0.79 -2.43", "Ge 3.10 1.10 0.84", "Ge -1.90 0.76 0.89", "Ge -2.06 -2.12 -2.29", "Ge 1.14 3.08 0.77", "Ge 2.12 -0.63 -0.85", "Ge -0.59 2.18 -0.85", "Ge -3.35 -0.59 -0.66", "Ge -0.72 -3.44 -0.63", "Ge -0.68 -0.67 -3.74"]}}, "states_in_HSE06+D3(BJ)": {"lowest": {"moment_of_the_cell_muB": 8.0, "highest_filled_and_lowest_empty_level_on_the_mesh_from_the_vacuum_eV": [-5.14, -4.55]}, "clean slab": {"band_edges_from_the_vacuum_on_a_2x2_mesh_through_Gamma_eV": [-5.05, -4.41]}}, "lone_adatom": {"binding_against_the_free_atom_eV": {"r²SCAN+rVV10": 4.16, "PBEsol": 5.27, "rev-vdW-DF2": 4.31, "HSE06+D3(BJ)": 3.16}, "in_r²SCAN+rVV10": {"each_atom's_nearest_in_the_slab_ang": ["Ge 2.46, Ge 2.46, Ge 2.47, Ge 2.50, Ge 2.58, Ge 2.76"], "heights_over_the_clean_slab's_highest_atom_but_H_ang": [-1.95], "largest_move_of_a_slab_atom_but_H_ang": 1.02, "bader_charge_e": 0.39, "atoms'_Hirshfeld_moments_muB": [2.8], "moment_of_the_cell_muB": 4.0, "highest_filled_and_lowest_empty_level_on_the_mesh_from_the_vacuum_eV": [-4.97, -4.69]}}, "free_atom's_unpaired_electrons": {"r²SCAN+rVV10": 4.0, "PBEsol": 4.0, "rev-vdW-DF2": 4.0, "HSE06+D3(BJ)": 4.0}, "bulk_metal_cohesive_energy_eV": {"r²SCAN+rVV10": 4.88, "PBEsol": 5.66, "rev-vdW-DF2": 5.03}, "clean_slab_in_r²SCAN+rVV10": {"band_edges_from_the_vacuum_on_a_2x2_mesh_through_Gamma_eV": [-4.95, -4.65]}, "notes_on_the_results": {"doubts": ["Under the lone adatom, a slab atom over 4.5 Å away moved by 0.9 Å, so its energy may include a change of the surface itself.", "The lone adatom lies 1.9 Å below the slab's highest atom but H, and so in the surface or a hollow of it.", "An atom of the lowest cluster lies 1.7 Å below the slab's highest atom but H, and so in the surface or a hollow of it.", "In r²SCAN+rVV10 the lone adatom has sunk into the surface, while 1 of the 2 atoms of the cluster that the energies use lies over 1.5 Å higher. So its bindings against lone adatoms include the cost of bringing those up, and don't say how atoms bind when they meet on top of the surface.", "On the learned potentials, bonds of the slab parted under 59% of the clusters of four that were let down on it. Such structures are many, so a lower one may well have been missed, for the lone adatom too."]}, "run_times": ["relaxations with a learned potential, and not DFT, 3 runs (73 to 74 atoms): 5 to 7 s each on one shared H100.", "search for a cluster's structures on the learned potential PET-MAD-S v1.6.0, 2 runs (73 to 74 atoms): 204 to 633 s each on 8 vCPUs (AMD EPYC, Intel Xeon).", "search for a cluster's structures on the learned potential PET-OMat-S v1.0.0, 2 runs (73 to 74 atoms): 244 to 356 s each on 8 vCPUs (AMD EPYC, Intel Xeon).", "r²SCAN+rVV10 points of a first look at a cluster, in the DFT code, 11 runs (73 to 74 atoms): 11 to 22 s each on one H100.", "r²SCAN+rVV10 points of a first look at a cluster (first steps chosen on PET-MAD-S v1.6.0, corrected to them), in the DFT code, 6 runs (73 to 74 atoms): 19 to 22 s each on one H100.", "r²SCAN+rVV10 points of a first look at a cluster (first steps chosen on PET-OMat-S v1.0.0, corrected to them), in the DFT code, 5 runs (73 to 74 atoms): 18 to 25 s each on one H100.", "r²SCAN+rVV10 points that relax a cluster, in the DFT code, 2 runs (73 to 74 atoms): 11 to 13 s each on one H100.", "r²SCAN+rVV10 points that relax a cluster (first steps chosen on PET-MAD-S v1.6.0, corrected to them), in the DFT code, 3 runs (73 to 74 atoms): 21 to 33 s each on one H100.", "r²SCAN+rVV10 points that relax a cluster (first steps chosen on PET-OMat-S v1.0.0, corrected to them), in the DFT code, 4 runs (74 atoms): 18 to 37 s each on one H100.", "r²SCAN+rVV10 points that relax a cluster, with the search for lower states, in the DFT code, 2 runs (73 to 74 atoms): 31 to 36 s each on one H100.", "search for a cluster's structures at the lone adatom's depth, on the learned potential PET-MAD-S v1.6.0, 2 runs (74 atoms): 156 to 173 s each on 16 vCPUs (AMD EPYC, Intel Xeon).", "search for a cluster's structures at the lone adatom's depth, on the learned potential PET-OMat-S v1.0.0, 2 runs (74 atoms): 73 to 77 s each on 16 vCPUs (AMD EPYC).", "PBEsol points that relax a cluster, with the search for lower states, in the DFT code, 3 runs (73 to 74 atoms): 25 to 67 s each on one H100.", "rev-vdW-DF2 points that relax a cluster, with the search for lower states, in the DFT code, 2 runs (73 to 74 atoms): 23 to 32 s each on one H100.", "HSE06+D3(BJ) single point of a cluster on its slab, with the search for lower states, in the DFT code, 3 runs (73 to 74 atoms): 64 to 118 s each on one H100.", "r²SCAN+rVV10 single points of a cluster lifted off its slab, with the search for lower states, in the DFT code (2 atoms): 17 s on one H100.", "r²SCAN+rVV10 relaxation of a clean slab (72 atoms): 172 s on 16 vCPUs (AMD EPYC).", "test of whether clusters break a slab's bonds, on the learned potential PET-MAD-S v1.6.0 (76 atoms): 185 s on 4 vCPUs (AMD EPYC).", "test of whether clusters break a slab's bonds, on the learned potential PET-OMat-S v1.0.0 (76 atoms): 137 s on 4 vCPUs (AMD EPYC).", "drawing of a cluster's random starts, 5 runs (73 to 75 atoms): 3 to 4 s each on 4 vCPUs (AMD EPYC).", "r²SCAN+rVV10 points that relax a cluster, with the search for lower states (first steps chosen on PET-MAD-S v1.6.0, corrected to them), in the DFT code (73 atoms): 35 s on one H100.", "PBEsol relaxation of a clean slab, 2 runs (72 atoms): 30 to 645 s each on 16 vCPUs (AMD EPYC, Intel Xeon).", "PBEsol points that relax a cluster, with the search for lower states (first steps chosen on PET-MAD-S v1.6.0, corrected to them), in the DFT code (73 atoms): 31 s on one H100.", "rev-vdW-DF2 relaxation of a clean slab, 2 runs (72 atoms): 38 to 236 s each on 16 vCPUs (AMD EPYC).", "rev-vdW-DF2 points that relax a cluster, with the search for lower states (first steps chosen on PET-MAD-S v1.6.0, corrected to them), in the DFT code (73 atoms): 32 s on one H100.", "r²SCAN+rVV10 single point of a clean slab, with the search for lower states, in the DFT code (72 atoms): 139 s on 16 vCPUs (AMD EPYC).", "r²SCAN+rVV10 states of a free atom in the DFT code (1 atoms): 74 s on 8 vCPUs (AMD EPYC).", "r²SCAN+rVV10 relaxation of a bulk metal in the DFT code (1 atoms): 10 s on 8 vCPUs (AMD EPYC).", "r²SCAN+rVV10 single point of a clean slab, for its band edges, in the DFT code (72 atoms): 9 s on one H200.", "PBEsol single point of a clean slab, with the search for lower states, in the DFT code (72 atoms): 320 s on 16 vCPUs (Intel Xeon).", "PBEsol states of a free atom in the DFT code (1 atoms): 42 s on 8 vCPUs (AMD EPYC).", "PBEsol relaxation of a bulk metal in the DFT code (1 atoms): 9 s on 8 vCPUs (AMD EPYC).", "rev-vdW-DF2 single point of a clean slab, with the search for lower states, in the DFT code (72 atoms): 114 s on 16 vCPUs (AMD EPYC).", "rev-vdW-DF2 states of a free atom in the DFT code (1 atoms): 270 s on 8 vCPUs (AMD EPYC).", "rev-vdW-DF2 relaxation of a bulk metal in the DFT code (1 atoms): 11 s on 8 vCPUs (AMD EPYC).", "HSE06+D3(BJ) single point of a clean slab, with the search for lower states, in the DFT code (72 atoms): 42 s on one H200.", "HSE06+D3(BJ) states of a free atom in the DFT code (1 atoms): 283 s on 8 vCPUs (Intel Xeon).", "HSE06+D3(BJ) single point of a clean slab, for its band edges, in the DFT code (72 atoms): 19 s on one H200."]}